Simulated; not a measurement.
{"series": "Adsorption of HF on β-Ga₂O₃(010)", "what_changes": "how the surface is ended", "about": "These values are gathered from the members' own records, and the series may have further members that aren't given here. A pair of members is compared in the methods that have both. The methods disagree on it if two put it in opposite orders, each by more than any stated margin, and it's otherwise too close to tell if one is within that margin. Signs are counted likewise. A percentage is null where the mean size is within the margin. Agreement between methods doesn't show that they're right.", "quantities": [{"quantity": "adsorption energy, in eV", "methods_and_checks": ["Plane-wave PAW DFT, with one adsorbate in a periodic slab's cell. A learned potential proposed the poses, r²SCAN+rVV10 relaxed the best, and the other functionals took its lowest structure, which they relaxed again on metals and left as it was elsewhere, so another form may be lower in them. Each value is for the lowest structure found in which the adsorbate stays whole, counted from the clean slab and the free adsorbate, and is negative for binding. A member that reacted in every start, or in effect in its lowest structure, is missing. Reactions weren't searched for and no barrier was calculated, so a member with no remark on a lower product may be only metastable too. Members can also differ in their cell, as each one's coverage shows, and unlike surfaces in their slab's thickness and in how fully they're ended."], "members": [{"member": "fluorinated β-Ga₂O₃(010), with 2.9 terminal F and 8.7 bridging F per nm²", "note": "0.7 per nm²; F bonded to the surface's Ga at 1.95 Å, hydrogen-bonded; counted from a metastable form of the clean slab; its class is unchecked against measurements", "r²SCAN+rVV10": -1.37, "rev-vdW-DF2": -1.13, "RPBE-D3": -0.88, "HSE06-D3": -1.18, "ωB97M-V": -1.22}, {"member": "hydroxylated β-Ga₂O₃(010), with 5.8 terminal OH and 5.8 bridging OH per nm²", "note": "0.7 per nm²; hydrogen-bonded; counted from a metastable form of the clean slab; the search also met a lower product of a reaction, at -1.23 eV in r²SCAN+rVV10; its class is unchecked against measurements", "r²SCAN+rVV10": -0.86, "rev-vdW-DF2": -0.78, "RPBE-D3": -0.69, "HSE06-D3": -0.8, "ωB97M-V": -0.74}], "agreement": {"margin": 0.05, "all methods": {"on_each_member's_sign": {"agree": 2, "disagree": 0}, "on_each_pair's_order": {"agree": 1, "disagree": 0}}, "rev-vdW-DF2 against r²SCAN+rVV10": {"on_each_member's_sign": {"agree": 2, "disagree": 0}, "on_each_pair's_order": {"agree": 1, "disagree": 0}, "mean_difference": 0.16, "mean_absolute_difference_as_percent_of_the_mean_size": 14.3, "mean_absolute_difference_in_changes_between_members_as_percent_of_their_mean_size": 31.4}, "RPBE-D3 against r²SCAN+rVV10": {"on_each_member's_sign": {"agree": 2, "disagree": 0}, "on_each_pair's_order": {"agree": 1, "disagree": 0}, "mean_difference": 0.33, "mean_absolute_difference_as_percent_of_the_mean_size": 29.6, "mean_absolute_difference_in_changes_between_members_as_percent_of_their_mean_size": 62.7}, "HSE06-D3 against r²SCAN+rVV10": {"on_each_member's_sign": {"agree": 2, "disagree": 0}, "on_each_pair's_order": {"agree": 1, "disagree": 0}, "mean_difference": 0.125, "mean_absolute_difference_as_percent_of_the_mean_size": 11.2, "mean_absolute_difference_in_changes_between_members_as_percent_of_their_mean_size": 25.5}, "ωB97M-V against r²SCAN+rVV10": {"on_each_member's_sign": {"agree": 2, "disagree": 0}, "on_each_pair's_order": {"agree": 1, "disagree": 0}, "mean_difference": 0.135, "mean_absolute_difference_as_percent_of_the_mean_size": 12.1, "mean_absolute_difference_in_changes_between_members_as_percent_of_their_mean_size": 5.9}}}]}